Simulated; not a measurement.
{"property": "binding of a point defect to a dislocation", "host": "Rh", "host_structure": "fcc", "dislocation": "1/2⟨110⟩ 60° dislocation", "burgers_vector": "1/2⟨110⟩, 2.67 Å long", "line": "⟨110⟩", "glide_plane": "{111}", "defect": "Pt in place of Rh", "series": ["Substitutes for Rh, and its vacancy, at the 1/2⟨110⟩ 60° dislocation in Rh, by defect", "Pt in place of Rh at the dislocations of Rh, by dislocation", "Substitutional Pt at the 1/2⟨110⟩ 60° dislocation in fcc elements, by host"], "definition": "The defect's energy in the perfect crystal less that at its best place found at the core, each over the same cell without it, so that a positive value means attraction. The defect is defined by the atoms added and removed, and may take any shape.", "cell": "A periodic cell of 630 atoms, 8.0 Å long along the line, has two straight dislocations of opposite sign. Each lies 24 Å from the nearest other, and the cell was strained to cancel its mean normal stresses across the line, which leaves shear stresses of up to 1.8 GPa. Like dislocations repeat every 41 Å on a glide plane, which makes a split or spread core narrower than a lone one. One dislocation takes the defect.", "method": "Plane-wave PAW DFT in our DFT code, at 0 K, with no vibrations or spin–orbit coupling. Every run has a cutoff of 330 eV (the middle of its fade, and below the program's default for many elements), with our DFT code's larger frozen core for Rh, and Gaussian smearing of 0.25 eV. PBEsol relaxed the structures, at its own lattice. The values in r²SCAN and RPBE are single points on those, scaled to each one's own volume. Each supercell's energy follows our DFT code's search for lower electronic states, magnetic ones included. The reference is a perfect supercell of 243 atoms with the same length along the line. Forces are under 0.02 eV/Å, with the atoms over 11 Å across the line from the defect held, on a 1×1×2 k-mesh that is shifted by a quarter step. Half-shifted meshes of 2×3×8 and 3×3×8 in the two cells, run from the same moments with no new search, change PBEsol's binding by +0.02 eV, which is added to each method's value. They also decide between places within 0.08 eV.", "search": "At the core the learned potential PET-MAD made 42 relaxations, from unlike sites and from random leaps. DFT relaxed 6 structures: the lowest of those and some sites picked for their strain or bonding. The perfect crystal was searched likewise, with 1 in DFT.", "known_errors": "This kind of calculation narrowly missed its check against measurements. r²SCAN gave 9 of 13 bindings within a factor of 1.5 (median error 18%), while H in Al, N in Fe, O in Ta and Ag in Al were 36 to 70% too weak. Differences between like cases had 13 of 16 signs right, but a median error of 53%, where 50% was allowed. That covers only the hosts Al, Fe, Ni, Cu, Ag, Ta and W. In a test with embedded-atom potentials, this cell bound a vacancy 15% more strongly in Al and 26% more strongly in Cu than a cell over twice as wide. In 5 DFT repeats, a line at least half as long again changed the binding by 0.015 eV (3%) on average. In 11 random cases, a search twice as wide and from another seed changed none by over 0.03 eV (3%). On nine bindings in Al, Cu, Mo and W, eight of them in smaller cells, r²SCAN in VASP differed by 0.012 eV (2%) on average, and by at most 0.035 eV (9%). On 27 in Al, Nb and Ta it differed by 0.029 eV (4%) on average, and most for Fe, whose moments differed too: by 0.12 eV (14%) in Ta, and by 0.23 eV in Nb, where our DFT code found no binding. In 58 tests of r²SCAN, PBEsol and RPBE on small cells, these settings gave forces within 0.5% of those at 600 eV with the default cores.", "binding_energy_eV": {"PBEsol": 0.13, "r²SCAN": 0.12, "RPBE": 0.11}, "agreement": "All find attraction. They span 0.02 eV, or 17% of their mean size.", "by_place": {"about": "PBEsol's binding at each unlike place that it relaxed, on the relaxations' mesh, plus the finer meshes' change of the best place's binding. So the other rows can be 0.1 eV off.", "columns": ["x from the core's middle (Å)", "y", "the clean site's volume (% over the crystal's)", "nearest atoms", "binding (eV)"], "rows": [[-5.2, 1.4, 7.0, "12 Rh at 2.61–2.98 Å", 0.13], [-2.7, 1.3, 7.3, "13 Rh at 2.61–3.23 Å", 0.11], [-1.9, 5.6, 3.3, "12 Rh at 2.66–2.80 Å", 0.09], [6.0, -0.8, -0.8, "11 Rh at 2.55–2.71 Å", 0.0], [3.1, -11.9, -0.2, "12 Rh at 2.67–2.70 Å", 0.0, "between the dislocations"], [-4.4, -3.1, -3.2, "12 Rh at 2.61–2.74 Å", -0.09]]}, "structures_in_PBEsol": {"about": "Of the main states. Atoms are given in Å from the guest, with z along the line, and at the core y normal to {111}. The crystal's nearest neighbours are 2.67 Å apart. A Löwdin charge depends on its basis, and suits only a comparison of the two places.", "clean_core": {"atoms_unlike_the_crystal's_by_common_neighbour_analysis_in_2.67_ang_of_line": {"hcp": 7, "other": 3}}, "at_the_core": {"ang_from_the_core's_middle": 5.4, "side": "away from the extra half-plane (stretched)", "clean_site's_Voronoi_volume_percent_over_the_crystal's": 7.0, "nearest_atoms": "12 Rh at 2.61–2.98 Å", "ang_off_its_site": 0.0, "host_atoms_that_moved_over_0.3_bonds": 0, "Lowdin_charge_e": 0.26, "moment_added_to_the_cell_muB": 0.0, "atoms": ["Pt 0.00 0.00 0.00", "Rh 0.13 -2.28 1.27", "Rh -0.77 2.20 -1.27", "Rh 0.13 -2.28 -1.41", "Rh 0.00 0.00 -2.69", "Rh 0.00 0.00 2.69", "Rh 1.68 2.11 0.11", "Rh -0.77 2.20 1.42", "Rh -2.48 0.10 1.34", "Rh -2.48 0.10 -1.34", "Rh 2.57 -0.06 -1.33", "Rh 2.57 -0.06 1.35", "Rh -2.07 -2.14 -0.06", "Rh 2.32 -2.31 -0.08", "Rh 1.66 2.09 -2.57", "Rh 1.66 2.10 2.78", "Rh -3.17 2.30 0.06", "Rh -2.07 -2.13 2.62"]}, "in_the_perfect_crystal": {"nearest_atoms": "12 Rh at 2.69 Å", "ang_off_its_site": 0.0, "host_atoms_that_moved_over_0.3_bonds": 0, "Lowdin_charge_e": 0.3, "moment_added_to_the_cell_muB": 0.0, "atoms": ["Pt 0.00 0.00 0.00", "Rh 0.00 0.00 2.69", "Rh 0.00 0.00 -2.69", "Rh 0.78 -2.20 1.34", "Rh -2.33 0.00 -1.34", "Rh 2.33 0.00 1.34", "Rh -2.33 0.00 1.34", "Rh -0.78 2.20 -1.34", "Rh -0.78 2.20 1.34", "Rh 2.33 0.00 -1.35", "Rh 0.78 -2.20 -1.34", "Rh 1.55 2.20 0.00", "Rh -1.55 -2.20 0.00", "Rh 1.55 2.19 -2.67", "Rh -1.55 -2.19 2.67", "Rh -1.54 -2.19 -2.67", "Rh 1.55 2.19 2.68", "Rh -3.09 2.18 0.00", "Rh 3.09 -2.18 0.00"]}}, "run_times": ["PBEsol relaxation of the host alone in the dipole's cell, with a search for lower electronic states, in our DFT code (630 atoms): 153 s on one H200.", "a search of a defect's sites and shapes, with the learned potential PET-MAD, 2 runs (243 to 630 atoms): 230 to 348 s each on 16 vCPUs (AMD EPYC).", "PBEsol relaxation of the defect in the dipole's cell, with a search for lower electronic states, in our DFT code, 4 runs (630 atoms): 136 to 142 s each on one H200.", "PBEsol relaxation of the defect in the dipole's cell, with a search for lower electronic states, in our DFT code, 2 runs (630 atoms): 145 to 152 s each on one H100.", "PBEsol single point of the host alone in the dipole's cell, on a finer mesh, in our DFT code (630 atoms): 138 s on one H200.", "PBEsol single point of the defect in the dipole's cell, on a finer mesh, in our DFT code, 2 runs (630 atoms): 137 s each on one H200.", "PBEsol single point of the defect in the dipole's cell, on a finer mesh, in our DFT code (630 atoms): 225 s on one H100.", "r²SCAN single point of the defect in the dipole's cell, with a search for lower electronic states, in our DFT code (630 atoms): 239 s on one H200.", "r²SCAN single point of the host alone in the dipole's cell, with a search for lower electronic states, in our DFT code (630 atoms): 235 s on one H200.", "RPBE single point of the defect in the dipole's cell, with a search for lower electronic states, in our DFT code (630 atoms): 145 s on one H200.", "RPBE single point of the host alone in the dipole's cell, with a search for lower electronic states, in our DFT code (630 atoms): 135 s on one H200.", "PBEsol relaxation of the host alone in the perfect supercell, with a search for lower electronic states, in our DFT code (243 atoms): 627 s on 16 vCPUs (AMD EPYC).", "PBEsol relaxation of the defect in the perfect supercell, with a search for lower electronic states, in our DFT code (243 atoms): 923 s on 16 vCPUs (AMD EPYC).", "PBEsol single point of the host alone in the perfect supercell, on a finer mesh, in our DFT code (243 atoms): 26 s on one H100.", "PBEsol single point of the defect in the perfect supercell, on a finer mesh, in our DFT code (243 atoms): 29 s on one H200.", "r²SCAN single point of the defect in the perfect supercell, with a search for lower electronic states, in our DFT code (243 atoms): 1,547 s on 16 vCPUs (AMD EPYC).", "r²SCAN single point of the host alone in the perfect supercell, with a search for lower electronic states, in our DFT code (243 atoms): 1,103 s on 16 vCPUs (AMD EPYC).", "RPBE single point of the defect in the perfect supercell, with a search for lower electronic states, in our DFT code (243 atoms): 911 s on 16 vCPUs (AMD EPYC).", "RPBE single point of the host alone in the perfect supercell, with a search for lower electronic states, in our DFT code (243 atoms): 514 s on 16 vCPUs (AMD EPYC)."]}